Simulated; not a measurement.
{"series": "Local modes of B_Al–O_N in wurtzite AlN, by charge", "what_changes": "the charge", "about": "These values are gathered from the members' own records, and the series may have further members that aren't given here. A pair of members is compared in the methods that have both. The methods disagree on it if two put it in opposite orders, each by more than any stated margin, and it's otherwise too close to tell if one is within that margin. Signs are counted likewise. A percentage is null where the mean size is within the margin. Agreement between methods doesn't show that they're right.", "quantities": [{"quantity": "the harmonic wavenumber of the highest local vibrational mode of the defect's light atoms and their neighbours, in cm⁻¹", "methods_and_checks": ["Plane-wave PAW DFT in VASP, by finite displacements, in cells of 64 to 224 sites. Each method relaxes the defect itself, on one fixed lattice. A mode counts as local only outside the host's phonon bands, so a defect with none may still vibrate faster than one whose mode lies in a gap between them. Another method's value is for the mode that is highest in r²SCAN, though it may not be that method's own highest. It's r²SCAN's value times their ratio, which may be from a smaller cell or fewer k-points. A small v is a vacancy. For modes of heavier atoms, r²SCAN passed a check against 45 measured lines in semiconductors, with none in an oxide. It found no mode for one. Its harmonic values of the rest were 2.0% off on average and 9% at worst, and its changes between defects in one host were 8% off, with the right sign in 269 of the 270 that were over 3%. HSE06 was about 2% off, and PBEsol and RPBE 3 to 4% too low."], "members": [{"member": "-1", "note": "In r²SCAN it lies in the gap between the host's phonon bands, from 577 to 623 cm⁻¹. The light atom with the largest share is B (12%), which is nearest to N at 1.67 Å and N at 1.67 Å.", "r²SCAN": 603.0, "HSE06": 611.0, "PBEsol": 607.0, "RPBE": 607.0}, {"member": "0", "note": "In r²SCAN it lies in the gap between the host's phonon bands, from 577 to 623 cm⁻¹. It's mostly a motion of the atoms about the light ones.", "r²SCAN": 595.0, "HSE06": 594.0, "PBEsol": 583.0, "RPBE": 587.0}, {"member": "+1", "note": "In r²SCAN it lies 6% above the host's phonon bands. The light atom with the largest share is B (57%), which is nearest to N at 1.53 Å and N at 1.53 Å.", "r²SCAN": 956.0, "HSE06": 983.0, "PBEsol": 971.0, "RPBE": 968.0}], "agreement": {"margin": 10.0, "all methods": {"on_each_member's_sign": {"agree": 3, "disagree": 0}, "on_each_pair's_order": {"agree": 2, "disagree": 0, "too_close_to_tell": 1}}, "HSE06 against r²SCAN": {"on_each_member's_sign": {"agree": 3, "disagree": 0}, "on_each_pair's_order": {"agree": 2, "disagree": 0, "too_close_to_tell": 1}, "mean_difference": 11.3, "mean_absolute_difference_as_percent_of_the_mean_size": 1.7, "mean_absolute_difference_in_changes_between_members_as_percent_of_their_mean_size": 7.8}, "PBEsol against r²SCAN": {"on_each_member's_sign": {"agree": 3, "disagree": 0}, "on_each_pair's_order": {"agree": 2, "disagree": 0, "too_close_to_tell": 1}, "mean_difference": 2.33, "mean_absolute_difference_as_percent_of_the_mean_size": 1.4, "mean_absolute_difference_in_changes_between_members_as_percent_of_their_mean_size": 7.5}, "RPBE against r²SCAN": {"on_each_member's_sign": {"agree": 3, "disagree": 0}, "on_each_pair's_order": {"agree": 2, "disagree": 0, "too_close_to_tell": 1}, "mean_difference": 2.67, "mean_absolute_difference_as_percent_of_the_mean_size": 1.1, "mean_absolute_difference_in_changes_between_members_as_percent_of_their_mean_size": 5.5}}}]}